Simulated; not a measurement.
{"series": "Diffusion of Na along the Σ11 (113)[1-10] symmetric tilt boundary of metals", "what_changes": "the host", "about": "These values are gathered from the members' own records, and the series may have further members that aren't given here. A pair of members is compared in the methods that have both. The methods disagree on it if two put it in opposite orders, each by more than any stated margin, and it's otherwise too close to tell if one is within that margin. Signs are counted likewise. A percentage is null where the mean size is within the margin. Agreement between methods doesn't show that they're right.", "quantities": [{"quantity": "activation energy in the easiest direction, in eV", "methods_and_checks": ["r²SCAN forms and saddles in the DFT code, from a learned potential's search, with the other methods as single points on those structures, scaled to their own lattices. They're at 0 K, with one defect in a small periodic cell. Each activation energy counts from the lowest state in its own cell, so a boundary that binds the mover can have a higher one than the crystal and still carry more. H, B, C, N and O were made to travel only as interstitials. This sort missed its lab check, of activation energies in metals. Differences between guests in one metal were off by 0.41 eV, or 148% of their measured size. Differences between metals' self-diffusion were off by 0.50 eV, or 54% of their measured size. Most guests' measurements are of the triple product, which includes segregation, and were compared with the route's top over the guest in the perfect crystal. The median of three of our higher-energy boundaries stood for a polycrystal. Each was taken in its easiest direction, though a real polycrystal needs the harder ones too."], "members": [{"member": "Cu (fcc)", "r²SCAN": 1.41, "PBEsol": 1.41, "RPBE": 1.25}, {"member": "Ir (fcc)", "r²SCAN": 2.89, "PBEsol": 3.09, "RPBE": 2.68}], "agreement": {"margin": 0.05, "all methods": {"on_each_member's_sign": {"agree": 2, "disagree": 0}, "on_each_pair's_order": {"agree": 1, "disagree": 0}}, "PBEsol against r²SCAN": {"on_each_member's_sign": {"agree": 2, "disagree": 0}, "on_each_pair's_order": {"agree": 1, "disagree": 0}, "mean_difference": 0.1, "mean_absolute_difference_as_percent_of_the_mean_size": 4.7, "mean_absolute_difference_in_changes_between_members_as_percent_of_their_mean_size": 13.5}, "RPBE against r²SCAN": {"on_each_member's_sign": {"agree": 2, "disagree": 0}, "on_each_pair's_order": {"agree": 1, "disagree": 0}, "mean_difference": -0.185, "mean_absolute_difference_as_percent_of_the_mean_size": 8.6, "mean_absolute_difference_in_changes_between_members_as_percent_of_their_mean_size": 3.4}}}, {"quantity": "segregation energy of the lowest state, in eV (negative where it's bound)", "methods_and_checks": ["r²SCAN forms and saddles in the DFT code, from a learned potential's search, with the other methods as single points on those structures, scaled to their own lattices. They're at 0 K, with one defect in a small periodic cell. Each activation energy counts from the lowest state in its own cell, so a boundary that binds the mover can have a higher one than the crystal and still carry more. H, B, C, N and O were made to travel only as interstitials. This sort missed its lab check, of activation energies in metals. Differences between guests in one metal were off by 0.41 eV, or 148% of their measured size. Differences between metals' self-diffusion were off by 0.50 eV, or 54% of their measured size. Most guests' measurements are of the triple product, which includes segregation, and were compared with the route's top over the guest in the perfect crystal. The median of three of our higher-energy boundaries stood for a polycrystal. Each was taken in its easiest direction, though a real polycrystal needs the harder ones too."], "members": [{"member": "Cu (fcc)", "r²SCAN": -0.43, "PBEsol": -0.36, "RPBE": -0.45}, {"member": "Ir (fcc)", "r²SCAN": -0.39, "PBEsol": -0.41, "RPBE": -0.42}], "agreement": {"margin": 0.05, "all methods": {"on_each_member's_sign": {"agree": 2, "disagree": 0}, "on_each_pair's_order": {"agree": 0, "disagree": 0, "too_close_to_tell": 1}}, "PBEsol against r²SCAN": {"on_each_member's_sign": {"agree": 2, "disagree": 0}, "on_each_pair's_order": {"agree": 0, "disagree": 0, "too_close_to_tell": 1}, "mean_difference": 0.025, "mean_absolute_difference_as_percent_of_the_mean_size": 11.0, "mean_absolute_difference_in_changes_between_members_as_percent_of_their_mean_size": null}, "RPBE against r²SCAN": {"on_each_member's_sign": {"agree": 2, "disagree": 0}, "on_each_pair's_order": {"agree": 0, "disagree": 0, "too_close_to_tell": 1}, "mean_difference": -0.025, "mean_absolute_difference_as_percent_of_the_mean_size": 6.1, "mean_absolute_difference_in_changes_between_members_as_percent_of_their_mean_size": null}}}, {"quantity": "activation energy in the easiest direction less the perfect crystal's, in eV", "methods_and_checks": ["r²SCAN forms and saddles in the DFT code, from a learned potential's search, with the other methods as single points on those structures, scaled to their own lattices. They're at 0 K, with one defect in a small periodic cell. Each activation energy counts from the lowest state in its own cell, so a boundary that binds the mover can have a higher one than the crystal and still carry more. H, B, C, N and O were made to travel only as interstitials. This sort missed its lab check, of activation energies in metals. Differences between guests in one metal were off by 0.41 eV, or 148% of their measured size. Differences between metals' self-diffusion were off by 0.50 eV, or 54% of their measured size. Most guests' measurements are of the triple product, which includes segregation, and were compared with the route's top over the guest in the perfect crystal. The median of three of our higher-energy boundaries stood for a polycrystal. Each was taken in its easiest direction, though a real polycrystal needs the harder ones too."], "members": [{"member": "Cu (fcc)", "r²SCAN": -0.2, "PBEsol": -0.31, "RPBE": -0.12}, {"member": "Ir (fcc)", "r²SCAN": -1.24, "PBEsol": -1.37, "RPBE": -1.13}], "agreement": {"margin": 0.05, "all methods": {"on_each_member's_sign": {"agree": 2, "disagree": 0}, "on_each_pair's_order": {"agree": 1, "disagree": 0}}, "PBEsol against r²SCAN": {"on_each_member's_sign": {"agree": 2, "disagree": 0}, "on_each_pair's_order": {"agree": 1, "disagree": 0}, "mean_difference": -0.12, "mean_absolute_difference_as_percent_of_the_mean_size": 16.7, "mean_absolute_difference_in_changes_between_members_as_percent_of_their_mean_size": 1.9}, "RPBE against r²SCAN": {"on_each_member's_sign": {"agree": 2, "disagree": 0}, "on_each_pair's_order": {"agree": 1, "disagree": 0}, "mean_difference": 0.095, "mean_absolute_difference_as_percent_of_the_mean_size": 13.2, "mean_absolute_difference_in_changes_between_members_as_percent_of_their_mean_size": 2.9}}}, {"quantity": "activation energy of that mover's dilute flux in the easiest direction less the perfect crystal's, in eV (with the segregation energy counted)", "methods_and_checks": ["r²SCAN forms and saddles in the DFT code, from a learned potential's search, with the other methods as single points on those structures, scaled to their own lattices. They're at 0 K, with one defect in a small periodic cell. Each activation energy counts from the lowest state in its own cell, so a boundary that binds the mover can have a higher one than the crystal and still carry more. H, B, C, N and O were made to travel only as interstitials. This sort missed its lab check, of activation energies in metals. Differences between guests in one metal were off by 0.41 eV, or 148% of their measured size. Differences between metals' self-diffusion were off by 0.50 eV, or 54% of their measured size. Most guests' measurements are of the triple product, which includes segregation, and were compared with the route's top over the guest in the perfect crystal. The median of three of our higher-energy boundaries stood for a polycrystal. Each was taken in its easiest direction, though a real polycrystal needs the harder ones too."], "members": [{"member": "Cu (fcc)", "r²SCAN": -0.64, "PBEsol": -0.67, "RPBE": -0.57}, {"member": "Ir (fcc)", "r²SCAN": -1.63, "PBEsol": -1.78, "RPBE": -1.55}], "agreement": {"margin": 0.05, "all methods": {"on_each_member's_sign": {"agree": 2, "disagree": 0}, "on_each_pair's_order": {"agree": 1, "disagree": 0}}, "PBEsol against r²SCAN": {"on_each_member's_sign": {"agree": 2, "disagree": 0}, "on_each_pair's_order": {"agree": 1, "disagree": 0}, "mean_difference": -0.09, "mean_absolute_difference_as_percent_of_the_mean_size": 7.9, "mean_absolute_difference_in_changes_between_members_as_percent_of_their_mean_size": 12.1}, "RPBE against r²SCAN": {"on_each_member's_sign": {"agree": 2, "disagree": 0}, "on_each_pair's_order": {"agree": 1, "disagree": 0}, "mean_difference": 0.075, "mean_absolute_difference_as_percent_of_the_mean_size": 6.6, "mean_absolute_difference_in_changes_between_members_as_percent_of_their_mean_size": 1.0}}}]}